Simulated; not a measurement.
{"formula": "AgAlP2O7", "space_group": "P2_1/c", "property": "Bader charges", "method": {"name": "r²SCAN, with Bader's analysis of the density", "program": "our DFT code", "known_error": "In our tests on over 100 crystals, our DFT code's and VASP's mean charges of an element differed by 0.01 e in the median, and by about 0.3 e at most, in perchlorates, where our DFT code's match a calculation with all the electrons."}, "notes": ["A Bader charge is not an oxidation state: in a salt it's usually smaller, and in an alloy it also counts how the atoms share the space.", "Our own script averages the atoms' charges, and gives any maximum of the density on a bond between two like atoms of a non-metal or metalloid to those atoms.", "The remaining notes are on the crystal's structure and ground state.", "r²SCAN puts Cu's and Ag's filled d levels too high, so such a compound's gap is typically 0.8 to 1.5 eV too narrow, and can close."], "structure": {"cell": {"a": 7.235, "b": 7.816, "c": 9.33, "beta": 111.81}, "sites": [["Ag", "4e", 0.1992, 0.0278, 0.1809], ["Al", "4e", 0.2389, 0.0089, 0.7508], ["P", "4e", 0.1726, 0.7036, 0.9524], ["P", "4e", 0.4253, 0.2461, 0.0478], ["O", "4e", 0.0258, 0.5834, 0.84], ["O", "4e", 0.148, 0.61, 0.3976], ["O", "4e", 0.1812, 0.688, 0.1164], ["O", "4e", 0.3058, 0.201, 0.8815], ["O", "4e", 0.3132, 0.1339, 0.6117], ["O", "4e", 0.3831, 0.6458, 0.9466], ["O", "4e", 0.4965, 0.5874, 0.3517]], "relaxed_in": "r²SCAN", "starting_structure": "a guess, made by putting other elements into another crystal's structure, and relaxing or resizing it with learned potentials"}, "values": {"mean_charges_e": {"Ag": 0.75, "Al": 2.63, "P": 3.9, "O": -1.6}, "mean_basin_volumes_Å3": {"Ag": 18.4, "Al": 3.2, "P": 2.7, "O": 13.6}}, "ground_state": {"method": "r²SCAN", "program": "our DFT code", "energy_above_hull_meV_per_atom": 0, "magnetic_order": "none"}, "run_times": {"this_property": ["Our DFT code, r²SCAN single point with Bader charges (44 atoms, 80 k-points): 26 s on 16 vCPUs (AMD EPYC)."]}}